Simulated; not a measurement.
{"series": "Diffusion of B as an interstitial along grain boundaries of RuAl (CsCl type)", "what_changes": "the boundary", "about": "These values are gathered from the members' own records, and the series may have further members that aren't given here. A pair of members is compared in the methods that have both. The methods disagree on it if two put it in opposite orders, each by more than any stated margin, and it's otherwise too close to tell if one is within that margin. Signs are counted likewise. A percentage is null where the mean size is within the margin. Agreement between methods doesn't show that they're right.", "quantities": [{"quantity": "migration barrier in the easiest direction, in eV", "methods_and_checks": ["r²SCAN forms and saddles in the DFT code, from a learned potential's search, with the other methods as single points on those structures, scaled to their own lattices. They're at 0 K, with one defect in a small periodic cell. Each migration barrier counts from the lowest state in its own cell, so a boundary that binds the mover can have a higher one than the crystal and still carry more. A migration barrier leaves out the cost of forming the defect. Antisites weren't sought beside a guest, while one of the host's own defects stands for any small group that was found with that atom less or more. Too few measurements could be compared to pass or fail our migration barriers in conducting compounds. The mean error of r²SCAN was 1.56 eV for 3 loosely measured activation energies of guests in films of TiN (205% of their size, with all of ours too high). Such measurements disagree widely, and a film may have open gaps between its grains."], "members": [{"member": "Σ3 (112)[1-10] symmetric tilt boundary", "r²SCAN": 1.89, "PBEsol": 1.87, "RPBE": 1.75}, {"member": "Σ5 (210)[001] symmetric tilt boundary", "r²SCAN": 0.78, "PBEsol": 0.89, "RPBE": 0.72}, {"member": "Σ5 (310)[001] symmetric tilt boundary", "r²SCAN": 0.34, "PBEsol": 0.32, "RPBE": 0.28}, {"member": "Σ7 (321)[-111] symmetric tilt boundary", "r²SCAN": 1.06, "PBEsol": 1.05, "RPBE": 0.96}, {"member": "Σ3 (111)[1-10] symmetric tilt boundary", "note": "For B as an interstitial, at the boundary: its lowest form also has Al of the clean cell over 0.7 Å from any site, as when the guest pushes an atom aside or takes its place. Its routes don't pass that form, so its barriers assume equilibrium between the forms, and leaving it may take more.", "r²SCAN": 0.91, "PBEsol": 0.96, "RPBE": 0.79}, {"member": "Σ9 (221)[1-10] symmetric tilt boundary", "note": "For B as an interstitial, at the boundary: its lowest form also has Al of the clean cell over 0.7 Å from any site, as when the guest pushes an atom aside or takes its place.", "r²SCAN": 1.96, "PBEsol": 2.06, "RPBE": 1.77}], "agreement": {"margin": 0.05, "all methods": {"on_each_member's_sign": {"agree": 6, "disagree": 0}, "on_each_pair's_order": {"agree": 14, "disagree": 0, "too_close_to_tell": 1}}, "PBEsol against r²SCAN": {"on_each_member's_sign": {"agree": 6, "disagree": 0}, "on_each_pair's_order": {"agree": 15, "disagree": 0}, "mean_difference": 0.035, "mean_absolute_difference_as_percent_of_the_mean_size": 4.5, "mean_absolute_difference_in_changes_between_members_as_percent_of_their_mean_size": 9.2}, "RPBE against r²SCAN": {"on_each_member's_sign": {"agree": 6, "disagree": 0}, "on_each_pair's_order": {"agree": 14, "disagree": 0, "too_close_to_tell": 1}, "mean_difference": -0.112, "mean_absolute_difference_as_percent_of_the_mean_size": 9.7, "mean_absolute_difference_in_changes_between_members_as_percent_of_their_mean_size": 7.9}}}, {"quantity": "segregation energy of the lowest state, in eV (negative where it's bound)", "methods_and_checks": ["r²SCAN forms and saddles in the DFT code, from a learned potential's search, with the other methods as single points on those structures, scaled to their own lattices. They're at 0 K, with one defect in a small periodic cell. Each migration barrier counts from the lowest state in its own cell, so a boundary that binds the mover can have a higher one than the crystal and still carry more. A migration barrier leaves out the cost of forming the defect. Antisites weren't sought beside a guest, while one of the host's own defects stands for any small group that was found with that atom less or more. Too few measurements could be compared to pass or fail our migration barriers in conducting compounds. The mean error of r²SCAN was 1.56 eV for 3 loosely measured activation energies of guests in films of TiN (205% of their size, with all of ours too high). Such measurements disagree widely, and a film may have open gaps between its grains."], "members": [{"member": "Σ3 (112)[1-10] symmetric tilt boundary", "r²SCAN": -1.34, "PBEsol": -1.36, "RPBE": -1.28}, {"member": "Σ5 (210)[001] symmetric tilt boundary", "r²SCAN": -1.2, "PBEsol": -1.34, "RPBE": -1.14}, {"member": "Σ5 (310)[001] symmetric tilt boundary", "r²SCAN": -1.35, "PBEsol": -1.41, "RPBE": -1.28}, {"member": "Σ7 (321)[-111] symmetric tilt boundary", "r²SCAN": -1.47, "PBEsol": -1.49, "RPBE": -1.31}, {"member": "Σ3 (111)[1-10] symmetric tilt boundary", "note": "For B as an interstitial, at the boundary: its lowest form also has Al of the clean cell over 0.7 Å from any site, as when the guest pushes an atom aside or takes its place. Its routes don't pass that form, so its barriers assume equilibrium between the forms, and leaving it may take more.", "r²SCAN": -0.12, "PBEsol": -0.25, "RPBE": -0.09}, {"member": "Σ9 (221)[1-10] symmetric tilt boundary", "note": "For B as an interstitial, at the boundary: its lowest form also has Al of the clean cell over 0.7 Å from any site, as when the guest pushes an atom aside or takes its place.", "r²SCAN": -1.78, "PBEsol": -1.76, "RPBE": -1.57}], "agreement": {"margin": 0.05, "all methods": {"on_each_member's_sign": {"agree": 6, "disagree": 0}, "on_each_pair's_order": {"agree": 11, "disagree": 0, "too_close_to_tell": 4}}, "PBEsol against r²SCAN": {"on_each_member's_sign": {"agree": 6, "disagree": 0}, "on_each_pair's_order": {"agree": 13, "disagree": 0, "too_close_to_tell": 2}, "mean_difference": -0.0583, "mean_absolute_difference_as_percent_of_the_mean_size": 5.4, "mean_absolute_difference_in_changes_between_members_as_percent_of_their_mean_size": 12.8}, "RPBE against r²SCAN": {"on_each_member's_sign": {"agree": 6, "disagree": 0}, "on_each_pair's_order": {"agree": 12, "disagree": 0, "too_close_to_tell": 3}, "mean_difference": 0.0983, "mean_absolute_difference_as_percent_of_the_mean_size": 8.1, "mean_absolute_difference_in_changes_between_members_as_percent_of_their_mean_size": 13.3}}}, {"quantity": "migration barrier in the easiest direction less the perfect crystal's, in eV", "methods_and_checks": ["r²SCAN forms and saddles in the DFT code, from a learned potential's search, with the other methods as single points on those structures, scaled to their own lattices. They're at 0 K, with one defect in a small periodic cell. Each migration barrier counts from the lowest state in its own cell, so a boundary that binds the mover can have a higher one than the crystal and still carry more. A migration barrier leaves out the cost of forming the defect. Antisites weren't sought beside a guest, while one of the host's own defects stands for any small group that was found with that atom less or more. Too few measurements could be compared to pass or fail our migration barriers in conducting compounds. The mean error of r²SCAN was 1.56 eV for 3 loosely measured activation energies of guests in films of TiN (205% of their size, with all of ours too high). Such measurements disagree widely, and a film may have open gaps between its grains."], "members": [{"member": "Σ3 (112)[1-10] symmetric tilt boundary", "r²SCAN": 0.51, "PBEsol": 0.5, "RPBE": 0.45}, {"member": "Σ5 (210)[001] symmetric tilt boundary", "r²SCAN": -0.6, "PBEsol": -0.48, "RPBE": -0.57}, {"member": "Σ5 (310)[001] symmetric tilt boundary", "r²SCAN": -1.04, "PBEsol": -1.04, "RPBE": -1.02}, {"member": "Σ7 (321)[-111] symmetric tilt boundary", "r²SCAN": -0.32, "PBEsol": -0.32, "RPBE": -0.34}, {"member": "Σ3 (111)[1-10] symmetric tilt boundary", "note": "For B as an interstitial, at the boundary: its lowest form also has Al of the clean cell over 0.7 Å from any site, as when the guest pushes an atom aside or takes its place. Its routes don't pass that form, so its barriers assume equilibrium between the forms, and leaving it may take more.", "r²SCAN": -0.47, "PBEsol": -0.41, "RPBE": -0.5}, {"member": "Σ9 (221)[1-10] symmetric tilt boundary", "note": "For B as an interstitial, at the boundary: its lowest form also has Al of the clean cell over 0.7 Å from any site, as when the guest pushes an atom aside or takes its place.", "r²SCAN": 0.59, "PBEsol": 0.69, "RPBE": 0.47}], "agreement": {"margin": 0.05, "all methods": {"on_each_member's_sign": {"agree": 6, "disagree": 0}, "on_each_pair's_order": {"agree": 14, "disagree": 0, "too_close_to_tell": 1}}, "PBEsol against r²SCAN": {"on_each_member's_sign": {"agree": 6, "disagree": 0}, "on_each_pair's_order": {"agree": 15, "disagree": 0}, "mean_difference": 0.045, "mean_absolute_difference_as_percent_of_the_mean_size": 8.2, "mean_absolute_difference_in_changes_between_members_as_percent_of_their_mean_size": 8.7}, "RPBE against r²SCAN": {"on_each_member's_sign": {"agree": 6, "disagree": 0}, "on_each_pair's_order": {"agree": 14, "disagree": 0, "too_close_to_tell": 1}, "mean_difference": -0.03, "mean_absolute_difference_as_percent_of_the_mean_size": 7.9, "mean_absolute_difference_in_changes_between_members_as_percent_of_their_mean_size": 8.6}}}, {"quantity": "activation energy of that mover's dilute flux in the easiest direction less the perfect crystal's, in eV (with the segregation energy counted)", "methods_and_checks": ["r²SCAN forms and saddles in the DFT code, from a learned potential's search, with the other methods as single points on those structures, scaled to their own lattices. They're at 0 K, with one defect in a small periodic cell. Each migration barrier counts from the lowest state in its own cell, so a boundary that binds the mover can have a higher one than the crystal and still carry more. A migration barrier leaves out the cost of forming the defect. Antisites weren't sought beside a guest, while one of the host's own defects stands for any small group that was found with that atom less or more. Too few measurements could be compared to pass or fail our migration barriers in conducting compounds. The mean error of r²SCAN was 1.56 eV for 3 loosely measured activation energies of guests in films of TiN (205% of their size, with all of ours too high). Such measurements disagree widely, and a film may have open gaps between its grains."], "members": [{"member": "Σ3 (112)[1-10] symmetric tilt boundary", "r²SCAN": -0.83, "PBEsol": -0.86, "RPBE": -0.83}, {"member": "Σ5 (210)[001] symmetric tilt boundary", "r²SCAN": -1.8, "PBEsol": -1.83, "RPBE": -1.71}, {"member": "Σ5 (310)[001] symmetric tilt boundary", "r²SCAN": -2.38, "PBEsol": -2.45, "RPBE": -2.29}, {"member": "Σ7 (321)[-111] symmetric tilt boundary", "r²SCAN": -1.79, "PBEsol": -1.81, "RPBE": -1.65}, {"member": "Σ3 (111)[1-10] symmetric tilt boundary", "note": "For B as an interstitial, at the boundary: its lowest form also has Al of the clean cell over 0.7 Å from any site, as when the guest pushes an atom aside or takes its place. Its routes don't pass that form, so its barriers assume equilibrium between the forms, and leaving it may take more.", "r²SCAN": -0.59, "PBEsol": -0.66, "RPBE": -0.6}, {"member": "Σ9 (221)[1-10] symmetric tilt boundary", "note": "For B as an interstitial, at the boundary: its lowest form also has Al of the clean cell over 0.7 Å from any site, as when the guest pushes an atom aside or takes its place.", "r²SCAN": -1.19, "PBEsol": -1.07, "RPBE": -1.1}], "agreement": {"margin": 0.05, "all methods": {"on_each_member's_sign": {"agree": 6, "disagree": 0}, "on_each_pair's_order": {"agree": 14, "disagree": 0, "too_close_to_tell": 1}}, "PBEsol against r²SCAN": {"on_each_member's_sign": {"agree": 6, "disagree": 0}, "on_each_pair's_order": {"agree": 14, "disagree": 0, "too_close_to_tell": 1}, "mean_difference": -0.0167, "mean_absolute_difference_as_percent_of_the_mean_size": 4.0, "mean_absolute_difference_in_changes_between_members_as_percent_of_their_mean_size": 8.8}, "RPBE against r²SCAN": {"on_each_member's_sign": {"agree": 6, "disagree": 0}, "on_each_pair's_order": {"agree": 14, "disagree": 0, "too_close_to_tell": 1}, "mean_difference": 0.0667, "mean_absolute_difference_as_percent_of_the_mean_size": 4.9, "mean_absolute_difference_in_changes_between_members_as_percent_of_their_mean_size": 8.2}}}]}